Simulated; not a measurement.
{"solid": "NbO2", "about": "A crystal that was tested as a rival to conductors in their atomic layer deposition. It may be unstable, or no solid at these temperatures. It was relaxed from a database's structure, with no shaking. No other forms were searched, so this needn't be the lowest or the usual one.", "method": "Plane-wave PAW DFT, with no Hubbard U or spin–orbit coupling. rev-vdW-DF2 made the structures, and the other functionals are single points on those. Each energy had a search for lower electronic states, and is extrapolated to no smearing. optB88-vdW is close kin to rev-vdW-DF2, so their agreement shows little, and RPBE has no dispersion, which leaves layered and molecular crystals strained or unbound. Every functional's thermal terms come from rev-vdW-DF2's harmonic phonons (by phonopy), at a fixed volume, with no electronic, magnetic or configurational entropy. Melting, sublimation and other changes of phase are ignored.", "lab_check": "This sort of solid hasn't been checked against measurements here.", "formation_in_eV_an_atom": {"from": "solid Nb and O₂ as an ideal gas at 1 bar", "static_energy": {"rev-vdW-DF2": -2.707, "r²SCAN+rVV10": -2.842, "optB88-vdW": -2.811, "RPBE": -2.35}, "agreement_on_that": "The methods agree on the sign, and range over 0.49 eV an atom, or 18% of their mean.", "enthalpy_at_298_K": {"rev-vdW-DF2": -2.697, "r²SCAN+rVV10": -2.831, "optB88-vdW": -2.801, "RPBE": -2.339}, "free_energy_at_200_°C": {"rev-vdW-DF2": -2.392, "r²SCAN+rVV10": -2.527, "optB88-vdW": -2.496, "RPBE": -2.035}, "free_energy_at_300_°C": {"rev-vdW-DF2": -2.33, "r²SCAN+rVV10": -2.464, "optB88-vdW": -2.434, "RPBE": -1.972}, "free_energy_at_400_°C": {"rev-vdW-DF2": -2.268, "r²SCAN+rVV10": -2.402, "optB88-vdW": -2.371, "RPBE": -1.91}}, "in_rev-vdW-DF2": {"space_group": "I4_1/a (88)", "volume_in_Å³_an_atom": 11.74, "shortest_distances_in_Å": {"Nb–Nb": 2.721, "Nb–O": 1.933, "O–O": 2.695}, "structure": {"cell": {"a_Å": 7.472, "b_Å": 7.472, "c_Å": 7.472, "alpha": 99.371, "beta": 99.371, "gamma": 132.402}, "fractional_positions": "Nb 0.1056 0.3375 0.7439; Nb 0.6625 0.4064 0.7681; Nb 0.0875 0.8436 0.7319; Nb 0.5936 0.3617 0.2561; Nb 0.1117 0.3556 0.2681; Nb 0.1564 0.8883 0.2439; Nb 0.6383 0.8944 0.2319; Nb 0.6444 0.9125 0.7561; O 0.0080 0.2505 0.9736; O 0.4731 0.2156 0.4736; O 0.2875 0.5324 0.5491; O 0.2769 0.0344 0.0264; O 0.7844 0.2580 0.2575; O 0.4676 0.0166 0.7551; O 0.2615 0.7125 0.2449; O 0.7420 0.9995 0.5264; O 0.0005 0.5269 0.7425; O 0.9656 0.9920 0.2425; O 0.4885 0.5375 0.2551; O 0.7666 0.5115 0.0491; O 0.7495 0.7231 0.7575; O 0.4625 0.7176 0.9509; O 0.9834 0.7385 0.4509; O 0.2824 0.2334 0.7449"}, "phonons": {"atoms_in_the_supercell": 72, "highest_in_cm⁻¹_with_no_LO–TO_splitting": 737, "zero_point_energy_in_eV_an_atom": 0.067, "entropy_at_298_K_in_J/K_a_mole_of_formula_units": 54.8}}, "Kohn–Sham_gap_in_eV_on_the_k-mesh,_which_can_miss_the_band_edges_or_a_crossing": {"rev-vdW-DF2": 0.25, "r²SCAN+rVV10": 0.48, "optB88-vdW": 0.27, "RPBE": 0.29}, "run_times": ["rev-vdW-DF2 relaxation of a crystal (24 atoms): 12 s on 16 vCPUs (AMD EPYC).", "rev-vdW-DF2 single point, with a search for lower electronic states (24 atoms): 23 s on 16 vCPUs (AMD EPYC).", "r²SCAN+rVV10 single point, with a search for lower electronic states (24 atoms): 72 s on 16 vCPUs (AMD EPYC).", "optB88-vdW single point, with a search for lower electronic states (24 atoms): 33 s on 16 vCPUs (AMD EPYC).", "RPBE single point, with a search for lower electronic states (24 atoms): 19 s on 16 vCPUs (AMD EPYC).", "rev-vdW-DF2 forces for phonopy's finite displacements, in the DFT code (72 atoms): 164 s on 16 vCPUs (AMD EPYC)."]}